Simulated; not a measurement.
{"material": "Fm-3m VN(100) on P6₃/mmc InGaO₃(11-20)", "family": "metals on semiconductors and insulators", "design": {"substrate": "InGaO3", "film": "VN", "fit": 1}, "method": "One abrupt interface between two stoichiometric slabs in vacuum, at 0 K, with the film strained to the substrate. Indices are on the axes of each space group's standard setting. Each crystal was relaxed beforehand in r²SCAN+rVV10 in VASP. The learned potential PET-MAD ranked its faces and endings, and with D3 chose the arrangement, and but for magnetic metals and some other magnets set the film's thinning and inner displacements and each slab's far face, which DFT holds as they are. r²SCAN+rVV10 in our DFT code (PAW, 480 eV, dipole correction) relaxed up to 6 Å on each side of the interface, and the same atoms of each slab alone, for up to three pairs of endings. The values are those of the pair with the highest work of separation less the cost of its two cuts, which is the potential's less what the bare slabs gain in DFT. Band edges are those of the unstrained bulk crystals in HSE06, plus any spin–orbit shift from r²SCAN in VASP, lined up by the atoms' potentials in each slab's middle, and followed to the interface along any field there.", "check_against_measurements": {"summary": "The barriers were compared with published measurements on 249 pairs, whatever face was measured and with a pair's two barriers related by its measured gap, and were 0.45 eV off for electrons and 0.53 for holes (root mean square), with the largest misses on wide gaps. Their differences between two substrates under one metal beat predicting none, though for electrons only narrowly without the gaps of over 5 eV, but those between two metals on one substrate didn't: they were 0.44 eV off against 0.38, though 70% of those measured at 0.2 eV or more had the right sign. The works were compared with those of 62 pairs, mostly from liquid drops on ceramics or glass and then raised by 28% (the median by which the solid metals' calculated surface energies exceed their liquids' measured surface tensions), and were 0.76 J/m² too high on average, most of all on nitrides, SiC and diamond, and their differences were worse than predicting none (1.04 against 0.54 J/m²). The dipole is unchecked. Where two metals' barriers were calculated to differ by 0.65 eV or more, the measured difference was typically a third of that, so a ranking of metals is the calculation's, and may not hold in real contacts. The 25 electron barriers that were calculated at 0.6 eV or less, with 1.5 eV or more for holes, were 0.5 eV too low on average. About a fifth of the library was added after this comparison: most of its magnets, ordered alloys and semimetals, every crystal of over 24 atoms, and those with Pr, Nd or a noble gas. Eleven electron barriers with those metals, seven of them Cr's, were then 0.77 eV off, or 0.43 without Cr on BN, which was 2.2 eV too low. Three more were stopped unfinished.", "properties": {"electron barrier": {"bar": "missed, with an error in a change of substrate of 0.63 eV, against a bar of 0.40 and 1.31 for predicting no change", "least_change_taken_as_resolved": "0.65 eV"}, "hole barrier": {"bar": "missed, with an error in a change of substrate of 0.80 eV, against a bar of 0.40 and 1.71 for predicting no change", "least_change_taken_as_resolved": "0.8 eV"}}, "failed": {"a barrier's change between two metals on one substrate": "an error of 0.44 eV, against a bar of 0.40 and 0.38 for predicting no change", "work of separation": "an error in a change of 1.04 J/m², against a bar of 0.45 and 0.54 for predicting no change"}}, "known_limit": "Against measurements of liquid metals on crystals with a gap, this method's works of separation did worse than predicting no change. They are those of ideal, clean faces, and can be many times the measured ones, above all on diamond, SiC and nitrides.", "warnings": ["VN is taken to have no magnetic order, and so has no spin here, whether or not r²SCAN would give it a moment.", "Nothing tests how far the two crystals would react in time, or whether this interface could be grown. Other faces, endings or oxygen contents can give very different values."], "caution": "Some of these results are doubtful; see the notes after them.", "substrate": {"formula": "InGaO3", "space_group": "P6_3/mmc", "lattice_lengths_A": [3.322, 3.322, 12.027], "face": "(11-20)", "cells_in_the_ending": 1, "outer_planes_before_relaxing": "In₂Ga₂O₆, In₂Ga₂O₆ at 1.7 Å", "on_the_relaxed_bare_face": "each element's outermost atom lies at a depth of 0.0 Å for O, 0.2 Å for In and 0.3 Å for Ga", "hse06_gap_eV": 3.3, "r2scan_rvv10_gap_without_spin_orbit_coupling_eV": 2.19, "spin_orbit_coupling_included": true, "bare_ionisation_energy_eV": 7.21, "bare_electron_affinity_eV": 3.91}, "film": {"formula": "VN", "space_group": "Fm-3m", "lattice_lengths_A": [4.099, 4.099, 4.099], "face": "(100)", "cells_in_the_ending": 1, "outer_planes_before_relaxing": "VN, VN at 2.0 Å", "on_the_relaxed_bare_face": "each element's outermost atom lies at a depth of 0.0 Å for N and 0.3 Å for V", "note": "The lattice lengths are the unstrained crystal's, and the bare levels the strained film's.", "bare_work_function_eV": 3.66}, "fit": "8 cells of VN(100) on 1 of InGaO₃(11-20), with [011] along [1-100], in 69.2 Å² and 206 atoms; the film is strained by +3.7% and −0.8% in the plane and −0.6% along its normal", "values": {"electron_barrier_eV": 0.01, "hole_barrier_eV": 3.28, "work_of_separation_J_per_m2": 1.63, "shortest_distance_across_A": 1.8, "interface_dipole_eV": -0.27}, "standard_errors": {"electron_barrier_eV": 0.2, "hole_barrier_eV": 0.2, "interface_dipole_eV": 0.2}, "definitions": {"electron_barrier_eV": "The substrate's conduction edge less the Fermi level.", "hole_barrier_eV": "The Fermi level less the substrate's valence edge.", "work_of_separation_J_per_m2": "The energy to part the interface into two relaxed slabs, with the film still strained.", "shortest_distance_across_A": "The shortest distance between an atom of the substrate and one of the film.", "interface_dipole_eV": "How far joining raises the film's levels against the substrate's, from where a common vacuum level puts them.", "standard_errors": "Rough allowances for tied endings, a field in a slab, charge in r²SCAN's bands or a semimetal's gap on the k-mesh. They aren't statistical, and leave out the method's own error."}, "search": ["the learned potential PET-MAD, with D3's dispersion, relaxed 32 placings, and has a work of separation of 1.75 J/m² for this one", "InGaO₃ ends, before relaxing and in one cell of its face, in In₂Ga₂O₆, In₂Ga₂O₆ at 1.7 Å", "VN ends, before relaxing and in one cell of its face, in VN, VN at 2.0 Å"], "other_endings": [], "bonding": "shortest distance across 1.80 Å (V–O, the film's atom first); contacts within 1.17 times their covalent radii and 0.7 Å of both atoms' shortest: V–O 5.8 per nm² at 1.80–2.28 Å, V–In 5.8 per nm² at 2.71–3.38 Å", "structure": {"cell_A": [[5.753, 0.0, 0.0], [0.0, 12.027, 0.0], [0.0, 0.0, 43.2]], "symbols": "In In Ga Ga O O O O O O In In Ga Ga O O O O O O In In Ga Ga O O O O O O In In Ga Ga O O O O O O In In Ga Ga O O O O O O In In Ga Ga O O O O O O In In Ga Ga O O O O O O In In Ga Ga O O O O O O In In Ga Ga O O O O O O In In Ga Ga O O O O O O In In Ga Ga O O O O O O V N V N V N V N V N V N V N V N V N V N V N V N V N V N V N V N V N V N V N V N V N V N V N V N V N V N V N V N V N V N V N V N V N V N V N V N V N V N V N V N V N V N V N V N V N V N V N V N", "substrate_atoms": 110, "positions_from_the_learned_potential_A": [[5.73, 11.67, 7.21], [0.03, 5.65, 7.21], [4.19, 2.96, 7.28], [1.57, 8.97, 7.28], [0.24, 3.33, 7.11], [5.51, 9.35, 7.11], [4.14, 1.07, 7.05], [1.91, 10.85, 7.01], [1.61, 7.08, 7.05], [3.85, 4.84, 7.0], [2.87, 0.06, 8.63], [2.88, 6.08, 8.63], [1.09, 2.98, 8.74], [4.67, 9.0, 8.74], [2.98, 2.9, 8.75], [2.77, 8.91, 8.75], [0.97, 1.01, 8.65], [4.65, 10.97, 8.91], [4.79, 7.02, 8.65], [1.11, 4.96, 8.91], [5.74, 0.05, 10.42], [0.01, 6.07, 10.42], [3.88, 3.02, 10.43], [1.87, 9.03, 10.43], [0.05, 2.94, 10.37], [5.7, 8.95, 10.37], [3.82, 1.06, 10.42], [1.88, 10.99, 10.37], [1.93, 7.07, 10.42], [3.88, 4.97, 10.37], [2.88, 0.0, 12.06], [2.88, 6.01, 12.06], [0.96, 3.01, 12.06], [4.79, 9.02, 12.06], [2.88, 3.01, 12.06], [2.88, 9.02, 12.06], [0.96, 1.05, 12.06], [4.79, 10.98, 12.06], [4.79, 7.07, 12.06], [0.96, 4.96, 12.06], [5.75, 0.0, 13.72], [5.75, 6.01, 13.72], [3.84, 3.01, 13.72], [1.92, 9.02, 13.72], [5.75, 3.01, 13.72], [5.75, 9.02, 13.72], [3.84, 1.05, 13.72], [1.92, 10.98, 13.72], [1.92, 7.07, 13.72], [3.84, 4.96, 13.72], [2.88, 0.0, 15.38], [2.88, 6.01, 15.38], [0.96, 3.01, 15.38], [4.79, 9.02, 15.38], [2.88, 3.01, 15.38], [2.88, 9.02, 15.38], [0.96, 1.05, 15.38], [4.79, 10.98, 15.38], [4.79, 7.07, 15.38], [0.96, 4.96, 15.38], [5.75, 0.0, 17.04], [5.75, 6.01, 17.04], [3.84, 3.01, 17.04], [1.92, 9.02, 17.04], [5.75, 3.01, 17.04], [5.75, 9.02, 17.04], [3.84, 1.05, 17.04], [1.92, 10.98, 17.04], [1.92, 7.07, 17.04], [3.84, 4.96, 17.04], [2.88, 0.0, 18.7], [2.88, 6.01, 18.7], [0.96, 3.01, 18.7], [4.79, 9.02, 18.7], [2.88, 3.01, 18.7], [2.88, 9.02, 18.7], [0.96, 1.05, 18.7], [4.79, 10.98, 18.7], [4.79, 7.07, 18.7], [0.96, 4.96, 18.7], [5.73, 12.01, 20.34], [0.02, 6.0, 20.34], [3.86, 3.02, 20.31], [1.89, 9.04, 20.31], [0.02, 3.04, 20.39], [5.73, 9.05, 20.4], [3.87, 1.05, 20.3], [1.9, 11.0, 20.44], [1.88, 7.07, 20.29], [3.85, 4.99, 20.44], [2.81, 0.2, 21.98], [2.95, 6.23, 21.97], [0.95, 3.05, 22.07], [4.78, 9.06, 22.07], [2.86, 2.79, 21.91], [2.87, 8.79, 21.92], [0.83, 1.02, 22.12], [4.6, 11.03, 21.98], [4.92, 7.04, 22.12], [1.15, 5.03, 21.98], [5.59, 11.85, 23.69], [0.21, 5.83, 23.69], [3.78, 2.74, 23.58], [1.92, 8.74, 23.59], [5.51, 3.4, 23.55], [0.18, 9.39, 23.58], [3.37, 0.95, 23.91], [2.91, 10.15, 24.18], [2.38, 6.96, 23.92], [2.7, 4.08, 24.2], [1.42, 11.38, 35.97], [5.74, 9.88, 36.2], [5.74, 0.86, 34.17], [1.43, 11.38, 34.08], [1.42, 11.38, 32.05], [5.74, 0.86, 32.05], [5.53, 0.84, 30.09], [1.4, 11.44, 30.07], [1.64, 11.41, 28.08], [5.75, 0.8, 28.08], [0.02, 0.88, 26.17], [1.5, 11.44, 26.09], [1.42, 8.38, 35.97], [5.74, 6.88, 36.2], [5.74, 9.88, 34.17], [1.43, 8.38, 34.08], [1.42, 8.38, 32.05], [5.74, 9.88, 32.05], [0.13, 9.85, 30.05], [1.38, 8.27, 30.05], [1.22, 8.36, 27.98], [5.73, 9.94, 28.0], [5.67, 9.57, 26.08], [1.35, 8.34, 25.99], [1.42, 5.37, 35.97], [5.74, 3.87, 36.2], [5.74, 6.87, 34.17], [1.43, 5.37, 34.08], [1.42, 5.37, 32.05], [5.74, 6.87, 32.05], [5.48, 6.86, 30.11], [1.37, 5.44, 30.09], [1.55, 5.34, 28.13], [5.68, 6.81, 28.09], [5.56, 6.84, 26.15], [1.35, 5.38, 26.11], [1.42, 2.36, 35.97], [5.74, 0.86, 36.2], [5.74, 3.87, 34.17], [1.43, 2.36, 34.08], [1.42, 2.36, 32.05], [5.74, 3.87, 32.05], [0.12, 3.83, 30.03], [1.4, 2.26, 30.06], [1.3, 2.4, 28.02], [5.71, 3.94, 28.0], [5.74, 3.59, 26.1], [1.43, 2.34, 26.01], [4.3, 11.38, 35.97], [2.87, 9.88, 36.2], [2.86, 0.86, 34.17], [4.3, 11.38, 34.08], [4.3, 11.38, 32.05], [2.86, 0.86, 32.05], [2.98, 0.81, 30.04], [4.28, 11.26, 30.07], [4.17, 11.4, 28.06], [2.88, 0.96, 28.02], [3.04, 0.83, 26.02], [4.38, 11.36, 26.05], [4.3, 8.38, 35.97], [2.87, 6.88, 36.2], [2.86, 9.88, 34.17], [4.3, 8.38, 34.08], [4.3, 8.38, 32.05], [2.86, 9.88, 32.05], [2.67, 9.85, 30.05], [4.26, 8.43, 30.03], [4.36, 8.38, 27.96], [2.83, 9.82, 28.01], [2.89, 10.2, 25.96], [4.22, 8.35, 25.92], [4.3, 5.37, 35.97], [2.87, 3.87, 36.2], [2.86, 6.87, 34.17], [4.3, 5.37, 34.08], [4.3, 5.37, 32.05], [2.86, 6.87, 32.05], [2.93, 6.82, 30.02], [4.26, 5.26, 30.06], [4.11, 5.42, 28.04], [2.8, 6.96, 28.0], [2.88, 6.88, 26.01], [4.23, 5.35, 26.03], [4.3, 2.36, 35.97], [2.87, 0.86, 36.2], [2.86, 3.87, 34.17], [4.3, 2.36, 34.08], [4.3, 2.36, 32.05], [2.86, 3.87, 32.05], [2.67, 3.85, 30.04], [4.27, 2.43, 30.04], [4.44, 2.35, 27.97], [2.85, 3.81, 28.01], [2.74, 4.16, 25.97], [4.33, 2.34, 25.95]], "relaxed_positions_A": [[5.73, 11.67, 7.21], [0.03, 5.65, 7.21], [4.19, 2.96, 7.28], [1.57, 8.97, 7.28], [0.24, 3.33, 7.11], [5.51, 9.35, 7.11], [4.14, 1.07, 7.05], [1.91, 10.85, 7.01], [1.61, 7.08, 7.05], [3.85, 4.84, 7.0], [2.87, 0.06, 8.63], [2.88, 6.08, 8.63], [1.09, 2.98, 8.74], [4.67, 9.0, 8.74], [2.98, 2.9, 8.75], [2.77, 8.91, 8.75], [0.97, 1.01, 8.65], [4.65, 10.97, 8.91], [4.79, 7.02, 8.65], [1.11, 4.96, 8.91], [5.74, 0.05, 10.42], [0.01, 6.07, 10.42], [3.88, 3.02, 10.43], [1.87, 9.03, 10.43], [0.05, 2.94, 10.37], [5.7, 8.95, 10.37], [3.82, 1.06, 10.42], [1.88, 10.99, 10.37], [1.93, 7.07, 10.42], [3.88, 4.97, 10.37], [2.88, 0.0, 12.06], [2.88, 6.01, 12.06], [0.96, 3.01, 12.06], [4.79, 9.02, 12.06], [2.88, 3.01, 12.06], [2.88, 9.02, 12.06], [0.96, 1.05, 12.06], [4.79, 10.98, 12.06], [4.79, 7.07, 12.06], [0.96, 4.96, 12.06], [5.75, 0.0, 13.72], [5.75, 6.01, 13.72], [3.84, 3.01, 13.72], [1.92, 9.02, 13.72], [5.75, 3.01, 13.72], [5.75, 9.02, 13.72], [3.84, 1.05, 13.72], [1.92, 10.98, 13.72], [1.92, 7.07, 13.72], [3.84, 4.96, 13.72], [2.88, 0.0, 15.38], [2.88, 6.01, 15.38], [0.96, 3.01, 15.38], [4.79, 9.02, 15.38], [2.88, 3.01, 15.38], [2.88, 9.02, 15.38], [0.96, 1.05, 15.38], [4.79, 10.98, 15.38], [4.79, 7.07, 15.38], [0.96, 4.96, 15.38], [5.75, 0.0, 17.04], [5.75, 6.01, 17.04], [3.84, 3.01, 17.04], [1.92, 9.02, 17.04], [5.75, 3.01, 17.04], [5.75, 9.02, 17.04], [3.84, 1.05, 17.04], [1.92, 10.98, 17.04], [1.92, 7.07, 17.04], [3.84, 4.96, 17.04], [2.88, 0.0, 18.7], [2.88, 6.01, 18.7], [0.96, 3.01, 18.7], [4.79, 9.02, 18.7], [2.88, 3.01, 18.7], [2.88, 9.02, 18.7], [0.96, 1.05, 18.7], [4.79, 10.98, 18.7], [4.79, 7.07, 18.7], [0.96, 4.96, 18.7], [5.72, 12.02, 20.36], [0.03, 6.01, 20.36], [3.86, 3.02, 20.32], [1.89, 9.04, 20.32], [0.02, 3.03, 20.37], [5.73, 9.04, 20.37], [3.86, 1.05, 20.3], [1.9, 11.0, 20.42], [1.9, 7.07, 20.3], [3.85, 4.98, 20.42], [2.8, 0.18, 22.0], [2.95, 6.2, 22.0], [0.94, 3.04, 22.07], [4.8, 9.05, 22.07], [2.85, 2.81, 21.89], [2.9, 8.82, 21.9], [0.82, 1.02, 22.11], [4.59, 11.02, 21.97], [4.92, 7.04, 22.11], [1.15, 5.01, 21.97], [5.54, 11.81, 23.71], [0.23, 5.81, 23.72], [3.79, 2.75, 23.55], [1.95, 8.75, 23.55], [5.52, 3.38, 23.52], [0.22, 9.39, 23.53], [3.43, 0.96, 23.9], [2.95, 10.08, 24.27], [2.31, 6.96, 23.89], [2.76, 4.06, 24.25], [1.42, 11.3, 36.07], [5.74, 9.8, 36.3], [5.73, 0.78, 34.27], [1.42, 11.3, 34.18], [1.41, 11.3, 32.16], [5.73, 0.78, 32.16], [5.53, 0.83, 30.13], [1.43, 11.43, 30.21], [1.58, 11.27, 28.23], [5.75, 0.68, 28.2], [0.08, 0.65, 26.26], [1.47, 11.33, 26.19], [1.42, 8.3, 36.07], [5.74, 6.79, 36.3], [5.73, 9.8, 34.27], [1.42, 8.3, 34.18], [1.41, 8.29, 32.16], [5.73, 9.8, 32.16], [0.19, 9.82, 30.17], [1.43, 8.23, 30.14], [1.26, 8.24, 28.07], [5.75, 9.86, 28.13], [5.71, 9.53, 26.2], [1.38, 8.28, 26.06], [1.42, 5.29, 36.07], [5.74, 3.79, 36.3], [5.73, 6.79, 34.27], [1.42, 5.29, 34.18], [1.41, 5.29, 32.16], [5.73, 6.79, 32.16], [5.53, 6.83, 30.14], [1.43, 5.42, 30.21], [1.56, 5.22, 28.26], [5.74, 6.69, 28.19], [5.61, 6.69, 26.26], [1.38, 5.29, 26.21], [1.42, 2.28, 36.07], [5.74, 0.78, 36.3], [5.73, 3.78, 34.27], [1.42, 2.28, 34.18], [1.41, 2.28, 32.16], [5.73, 3.78, 32.16], [0.19, 3.82, 30.18], [1.43, 2.23, 30.13], [1.3, 2.22, 28.04], [5.75, 3.83, 28.13], [5.79, 3.51, 26.2], [1.46, 2.23, 26.0], [4.29, 11.3, 36.07], [2.86, 9.8, 36.3], [2.86, 0.78, 34.27], [4.3, 11.3, 34.18], [4.29, 11.3, 32.16], [2.85, 0.78, 32.16], [3.05, 0.84, 30.18], [4.3, 11.22, 30.19], [4.15, 11.32, 28.24], [2.87, 0.84, 28.08], [2.93, 1.06, 26.08], [4.34, 11.31, 26.2], [4.29, 8.3, 36.07], [2.86, 6.79, 36.3], [2.86, 9.8, 34.27], [4.3, 8.3, 34.18], [4.29, 8.29, 32.16], [2.85, 9.8, 32.16], [2.69, 9.82, 30.11], [4.3, 8.43, 30.14], [4.43, 8.26, 28.09], [2.86, 9.72, 28.07], [2.91, 10.16, 26.06], [4.27, 8.28, 26.03], [4.29, 5.29, 36.07], [2.86, 3.79, 36.3], [2.86, 6.79, 34.27], [4.3, 5.29, 34.18], [4.29, 5.29, 32.16], [2.85, 6.79, 32.16], [3.05, 6.84, 30.19], [4.3, 5.2, 30.18], [4.15, 5.31, 28.2], [2.83, 6.86, 28.1], [2.83, 7.04, 26.11], [4.26, 5.32, 26.15], [4.29, 2.28, 36.07], [2.86, 0.78, 36.3], [2.86, 3.78, 34.27], [4.3, 2.28, 34.18], [4.29, 2.28, 32.16], [2.85, 3.78, 32.16], [2.69, 3.82, 30.08], [4.3, 2.42, 30.15], [4.43, 2.25, 28.11], [2.87, 3.7, 28.05], [2.83, 4.16, 26.05], [4.36, 2.28, 26.05]], "largest_force_eV_per_A": 0.044}, "notes_on_the_results": {"warnings": ["The Fermi level has reached r²SCAN's own conduction band, whose carriers hold it back, so the barriers are less sure. The edges are read just behind the relaxed atoms.", "The joined cell has rearranged, moving an atom of O in InGaO₃ by 1.5 Å, and another search could end elsewhere.", "The crystals have begun to react or mix, and the values include that. These atoms have lost at least half of their shortest bonds to their own crystal, and are bonded to the other: 2 O of InGaO₃ (from In to V)."]}, "run_times": ["structure search with the learned potential PET-MAD and D3 (206 atoms): 946 s on 16 vCPUs (AMD EPYC).", "r²SCAN+rVV10 potentials and edges of a bulk crystal in our DFT code (10 atoms): 6 s on 16 vCPUs (AMD EPYC).", "HSE06 band edges of a bulk crystal in our DFT code (10 atoms): 8 s on 16 vCPUs (AMD EPYC).", "r²SCAN+rVV10 relaxation of a slab in our DFT code, 4 runs (96 to 206 atoms): 81 to 2,075 s each on 16 vCPUs (AMD EPYC).", "r²SCAN+rVV10 single point of a slab in our DFT code (206 atoms): 248 s on 60 vCPUs (Intel Xeon).", "r²SCAN+rVV10 single point of a slab in our DFT code, 2 runs (96 to 110 atoms): 120 to 283 s each on 16 vCPUs (Intel Xeon)."]}